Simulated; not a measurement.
{"material": "I4/mmm Ba₂SnO₄(001) on Pnma Ba₅P₄(010)", "family": "junctions of semiconductors and insulators", "design": {"substrate": "Ba5P4", "film": "Ba2SnO4", "fit": 1}, "method": "Our DFT code. r²SCAN+rVV10 with PAW at 480 eV and a dipole correction, on two stoichiometric slabs that meet at one interface, in vacuum. A metal's slab is about 12 Å thick, and another's about 18 to 22 Å, or less in the densest crystals. The learned potential PET-MAD, with D3, thins the strained film, relaxes each slab's far face, and searches the placings of a few stored endings. It moves a magnetic metal, and some other magnets, only as a whole, and those thin as a usual metal does. For up to three pairs of endings, DFT then relaxes up to 6 Å on each side of the interface, with the rest of the film rigid, and the same atoms of each slab alone. The values are those of the pair with the highest work of separation less the cost of its two cuts, which is the potential's less what the bare slabs gain in DFT. Band edges are the unstrained bulk crystals' in HSE06, plus spin–orbit shifts from r²SCAN in VASP where an element is as heavy as Cu (in a magnet, only with Se, Br, Te or I). They are lined up by the atoms' potentials in each slab's middle, and followed to the interface along any field there. Where a metal's carriers enter r²SCAN's own bands, they are read just behind the relaxed atoms. The crystals were relaxed once beforehand in VASP's r²SCAN+rVV10, and PET-MAD ranked their faces.", "check_against_measurements": {"summary": "The valence offsets were compared with published measurements on 103 pairs, whatever face was measured, and the conduction offsets on 40, many of them derived from measured gaps. They were 0.91 and 0.93 eV off (root mean square). Half of the valence offsets were within 0.38 eV, but 19 missed by over 1 eV, and the worst by 3.9 eV. Sorted afterwards, those with a face that is said to be made neutral by a partly filled plane, or with a warning of a field, did no better than predicting no change, and those with a gap of over 6 eV were about 1.2 eV off. The work and the dipole are unchecked. About a fifth of the library was added after this comparison: most of its magnets, ordered alloys and semimetals, every crystal of over 24 atoms, and those with Pr, Nd or a noble gas.", "properties": {"valence offset": {"bar": "missed, with a mean error in a change of 0.92 eV, against a bar of 0.35 and 1.76 for predicting no change", "least_change_taken_as_resolved": "0.95 eV"}, "conduction offset": {"bar": "missed, with a mean error in a change of 0.70 eV, against a bar of 0.35 and 1.42 for predicting no change", "least_change_taken_as_resolved": "0.95 eV"}}}, "known_limit": "Our DFT code often warns that a k-mesh, which is shifted off Γ, lacks the crystal's symmetry. For 107 bulk crystals with that warning, the HSE06 gaps were within 0.1 eV of VASP's. Its effect on the slabs is untested.", "no_result": "The band edges of bulk Ba₅P₄ couldn't be calculated, so no DFT was run on the interface. The electrons did not reach self-consistency.", "run_times": ["structure search with the learned potential PET-MAD and D3 (138 atoms): 194 s on 16 vCPUs (Intel Xeon).", "r²SCAN+rVV10 potentials and edges of a bulk crystal in our DFT code, 2 runs (7 to 36 atoms): 5 to 35 s each on 16 vCPUs (AMD EPYC, Intel Xeon).", "HSE06 band edges of a bulk crystal in our DFT code (36 atoms): 22 s on 60 vCPUs (AMD EPYC).", "HSE06 band edges of a bulk crystal in our DFT code (7 atoms): 8 s on 16 vCPUs (Intel Xeon)."]}